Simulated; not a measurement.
{"series": "Pairs of Ti on a site of Al with a defect on a site of Al in wurtzite AlN, at the charge 0", "what_changes": "the partner", "about": "These values are gathered from the members' own records, and the series may have further members that aren't given here. A pair of members is compared in the methods that have both. The methods disagree on it if two put it in opposite orders, each by more than any stated margin, and it's otherwise too close to tell if one is within that margin. Signs are counted likewise. A percentage is null where the mean size is within the margin. Agreement between methods doesn't show that they're right.", "quantities": [{"quantity": "the relaxation volume, in Å³", "methods_and_checks": ["Plane-wave PAW DFT, from supercells' stresses, with each method on its own lattice. Against measurements, and as a share of their mean size, HSE06 missed the volumes of 12 dopants in Si, Ge, GaAs and diamond by 20% on average, the pressure shifts of 16 levels in Si, Ge, GaAs and InP by 19%, and the traceless dipoles of 6 defects in Si and diamond by 26%, with every clear sign right. Most of those levels' shifts are largely the band's own. No other host was checked, and so no oxide or nitride."], "members": [{"member": "Be on a site of Al", "HSE06": -2.0, "DD-r²SCAN": -1.7, "r²SCAN": -1.8}, {"member": "Ca on a site of Al", "HSE06": 14.6, "DD-r²SCAN": 14.7, "r²SCAN": 14.8}, {"member": "Hf on a site of Al", "HSE06": 14.0, "DD-r²SCAN": 14.3, "r²SCAN": 13.7}, {"member": "Li on a site of Al", "HSE06": 5.9, "DD-r²SCAN": 6.0, "r²SCAN": 5.8}, {"member": "Mg on a site of Al", "HSE06": 7.1, "DD-r²SCAN": 7.2, "r²SCAN": 7.3, "HSEsol": 6.8}, {"member": "Sc on a site of Al", "HSE06": 11.4, "DD-r²SCAN": 11.6, "r²SCAN": 11.4}, {"member": "Si on a site of Al", "HSE06": 3.3, "DD-r²SCAN": 3.7, "r²SCAN": 3.1}, {"member": "Y on a site of Al", "HSE06": 16.7, "DD-r²SCAN": 16.9, "r²SCAN": 16.8}, {"member": "Zn on a site of Al", "HSE06": 6.3, "DD-r²SCAN": 6.3, "r²SCAN": 6.3}, {"member": "Zr on a site of Al", "HSE06": 12.7, "DD-r²SCAN": 13.6, "r²SCAN": 13.0}], "agreement": {"margin": 0.7, "all methods": {"on_each_member's_sign": {"agree": 10, "disagree": 0}, "on_each_pair's_order": {"agree": 42, "disagree": 0, "too_close_to_tell": 3}}, "DD-r²SCAN against HSE06": {"on_each_member's_sign": {"agree": 10, "disagree": 0}, "on_each_pair's_order": {"agree": 42, "disagree": 0, "too_close_to_tell": 3}, "mean_difference": 0.26, "mean_absolute_difference_as_percent_of_the_mean_size": 2.8, "mean_absolute_difference_in_changes_between_members_as_percent_of_their_mean_size": 3.8}, "r²SCAN against HSE06": {"on_each_member's_sign": {"agree": 10, "disagree": 0}, "on_each_pair's_order": {"agree": 42, "disagree": 0, "too_close_to_tell": 3}, "mean_difference": 0.04, "mean_absolute_difference_as_percent_of_the_mean_size": 1.7, "mean_absolute_difference_in_changes_between_members_as_percent_of_their_mean_size": 3.3}}}]}